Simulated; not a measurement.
{"formula": "La4AuAl3", "space_group": "P4/mmm", "property": "plasma frequency and Fermi velocity", "method": {"name": "r²SCAN", "program": "The DFT code and BoltzTraP2 26.3.1", "known_error": "In our tests on 28 metals, its plasma frequencies missed the measured ones by 13% in the median and were mostly too high, most of all in the magnets Fe and FeSn, at 1.7 and 2.6 times the measured."}, "notes": ["BoltzTraP2 interpolated the bands from 255 irreducible k-points. The sums over the Fermi surface are at 300 K, without spin–orbit coupling. The plasma frequency is Drude's, unscreened. All electrons are taken to have one mean free path λ, which isn't calculated. Correlations that make electrons heavier are left out."], "values": {"plasma_frequency_eV": 3.24, "rms_fermi_velocity_1e5_m_per_s": 3.74, "resistivity_times_mean_free_path_1e-16_ohm_m2": 22.3, "lowest_plasma_frequency_eV": 3.16, "highest_plasma_frequency_eV": 3.41, "resistivity_times_mean_free_path_along_best_axis_1e-16_ohm_m2": 20.4, "resistivity_times_mean_free_path_along_worst_axis_1e-16_ohm_m2": 23.5}, "structure": {"cell": {"a": 3.702, "c": 16.027}, "sites": [["La", "2g", 0, 0, 0.1225], ["La", "2g", 0, 0, 0.3742], ["Au", "1c", 0.5, 0.5, 0], ["Al", "1d", 0.5, 0.5, 0.5], ["Al", "2h", 0.5, 0.5, 0.2467]], "relaxed_in": "r²SCAN", "starting_structure": "a guess, made by putting other elements into a known structure and scaling its cell"}, "ground_state": {"method": "r²SCAN", "program": "dft", "energy_above_hull_meV_per_atom": 92, "magnetic_order": "none"}, "notes_on_the_results": {"notes": ["The plasma frequency is 3.16 eV in the ab plane and 3.41 along c, with a root mean square of 3.24. On their own k-mesh, these sums have 0.79 states per eV and atom at the Fermi level.", "The resistivity times λ is 23.5 × 10⁻¹⁶ Ω m² in the ab plane and 20.4 along c, with a harmonic mean of 22.3."]}, "run_times": {"this_property": ["r²SCAN single point with band energies (8 atoms, 256 k-points, bands at 45 k-points): 12 s on 4 vCPUs (AMD EPYC).", "r²SCAN single point with band energies, 4 runs (8 atoms, 256 k-points): from 10 s (bands at 108 k-points) to 14 s (bands at 320 k-points) on 16 vCPUs (AMD EPYC), summing to 48 s.", "BoltzTraP2, band interpolation and Boltzmann transport, 3 runs (8 atoms): from 4 s (7 bands, 45 irreducible k-points) to 9 s (10 bands, 255 irreducible k-points) on 4 vCPUs (AMD EPYC), summing to 19 s.", "Together these used 15 vCPU-minutes."]}}